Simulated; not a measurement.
{"formula": "Gd7O12", "space_group": "R-3", "property": "pair of antisites", "of": {"defect": "Gd and O on each other's sites", "charge": 0}, "method": {"name": "r²SCAN supercell, relaxed in a fixed cell", "program": "dft", "known_error": "It wasn't checked against measurement; in our tests larger cells changed it by up to 0.52 eV, and may change it by more where the two atoms aren't neighbours or leave their sites."}, "notes": ["An element's sites are numbered in the order in which the structure lists them.", "The remaining notes are on the crystal's structure and ground state.", "Without a U, r²SCAN can turn an insulating oxide or halide with moments into a metal.", "r²SCAN can choose the wrong magnetic order in a metal."], "values": {"energy_to_exchange_two_nearby_atoms_eV": null}, "structure": {"cell": {"a": 10.128, "c": 9.418}, "sites": [["Gd", "3a", 0, 0, 0], ["Gd", "18f", 0.0475, 0.2581, 0.6507], ["O", "18f", 0.0373, 0.2206, 0.3987], ["O", "18f", 0.0457, 0.2161, 0.8921]], "relaxed_in": "r²SCAN", "starting_structure": "a guess, made by putting other elements into another crystal's structure, and relaxing or resizing it with learned potentials"}, "ground_state": {"method": "r²SCAN", "program": "dft", "energy_above_hull_meV_per_atom": 99, "magnetic_order": "ferromagnetic"}, "notes_on_the_results": {"notes": ["Its energy isn't settled. With both atoms back on their own sites, the supercell doesn't return to the crystal's state, but stays 1.37 eV above it. In a supercell of 57 atoms that repeats every 9.4 Å, the calculation gave 3.35 eV for the exchange of Gd1–O1 (4.71 Å). Relaxed again without the swap, the supercell stays 1.37 eV above the undistorted crystal, so the swap is set against the undistorted one, with only 0.05 eV taken off for that. The cell's net moment changed by +6.00 μB. A lone swap's energy in this crystal may be very different, so nothing here counts as a value. A learned potential (PET-OMat) gave DFT its first guess. Gd2–O1 (2.35 Å), Gd2–O2 (2.31 Å), Gd2–O1 (2.40 Å), Gd1–O2 (2.24 Å), Gd2–O1 (2.28 Å), Gd2–O2 (2.52 Å), Gd2–O1 (2.34 Å), Gd2–O1 (4.57 Å), Gd2–O2 (4.47 Å), Gd2–O1 (4.79 Å), Gd2–O1 (4.54 Å), Gd1–O2 (4.53 Å), Gd2–O1 (4.40 Å) and Gd2–O1 (4.59 Å) don't count, since on relaxing one of the two atoms goes back to its own site, or to another site of its element, or a like atom takes the site that it left. But the exchange of Gd2–O1 (2.35 Å) then leaves another defect, with an atom of O 1.5 Å from the nearest O site. That takes only about 0.6 eV, on the relaxation's k-points and with no further check, so the crystal may disorder more easily than its swap suggests."]}, "run_times": {"this_property": ["The learned potential PET-OMat, relaxations of a supercell with an antisite pair, 2 runs (57 atoms): 66 s (17 defect positions) and 82 s (10 defect positions) on 16 vCPUs.", "r²SCAN relaxation in a fixed cell, 20 runs (57 atoms, 3×3×3 k-mesh, spin-polarised): from 4.2 min (7 steps) to 26 min (49 steps) on 16 vCPUs (Intel Xeon), summing to 4.5 h.", "r²SCAN single point, 20 runs (spin-polarised): from 16 s (19 atoms, 81 k-points) to 5.0 min (19 atoms, 540 k-points) on 16 vCPUs, summing to 57 min.", "r²SCAN single point, 3 runs (57 atoms, 180 k-points, spin-polarised): 3.4 to 13 min each on 32 vCPUs, summing to 24 min.", "Together these used 100 vCPU-hours.", "Its runs, timed or not, include those on the perfect crystal."]}}